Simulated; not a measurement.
{"property": "nucleation of a metal on a surface: a small cluster, flat against heaped", "metal": "Al", "atoms": 5, "substrate": "α-cristobalite SiO₂(101) with 4.9 F per nm²", "series": ["Al clusters on α-cristobalite SiO₂(101) with 4.9 F per nm², by the number of atoms", "Clusters of 5 atoms on α-cristobalite SiO₂(101) with 4.9 F per nm², by the metal", "Clusters of 5 Al atoms, by the substrate"], "slab": "The slab was cut from the bulk crystal, with two sheets of tetrahedra. Its lowest layers are held at the bulk's places, and their cut bonds are capped with H. Its top was annealed with the learned potential PET-MAD-S 1.6, and r²SCAN+rVV10 then chose among several forms. Its cell has 104 atoms.", "method": "Plane-wave PAW DFT, with a dipole correction, a 2×2 k-mesh and 0.03 eV of Gaussian smearing, from which the energies are extrapolated to none. r²SCAN+rVV10 (cutoff 570 eV) chose the structures. PBEsol (510 eV) and rev-vdW-DF2 (510 eV) relaxed those again wherever they give a value, with no wider search. All are on r²SCAN+rVV10's lattice. In the DFT code each final energy had a search for lower electronic states with collinear spins, which doesn't try every magnetic order. There is no spin–orbit, zero-point or thermal term, and no vibrations were calculated. The free atom is in each method's lowest state, which needn't be the real atom's.", "search": "The learned potentials PET-MAD-S v1.6.0 and PET-OMat-S v1.0.0 (with D3) and a third one relaxed 490 random, grown and altered starts, and any that split or came within 4.3 Å of its periodic image was dropped. r²SCAN+rVV10 at 450 eV on a 1×1 k-mesh shifted off Γ began to relax 22 of their low structures, and went on with 9, of which 5 had the full settings. A potential also chose some of the relaxations' steps, but every structure here ends on DFT's own forces (at most 0.06 eV/Å, or 0.08 in the other relaxed methods).", "definitions": "A cluster is heaped if an atom sits on top of others, or stands over 1.2 Å above one and clearly further from the slab, so an upright one counts. Any other is called flat, and can be tilted, puckered or even three-dimensional. Either may be a saddle. One under which a bond of the slab has parted counts apart, as reacted. Reactions, alloying and defects weren't searched for. But for their difference, the energies are of the lower of flat and heaped, and a positive binding is a gain.", "known_errors": "This method missed our own marks against measurements. In r²SCAN+rVV10, dimers' binding on metals had a median error of 47% (0.09 eV; always guessing the measured median gives 34%), too strong in 6 of 14, with the right sign in 10 of 11 changes over 0.1 eV. Lone atoms' binding, nearly all on metals, had a median error of 26% (0.53 eV; always guessing the measured median gives 15%), too strong in 21 of 26, with the right sign in 48 of 62 changes over 0.1 eV. Whether the flat cluster of six is the lower gave the observed wetting in 50 of 59 pairs, and wrongly said 'wets' in 9 and 'does not wet' in 0, while guessing that metals alone are wetted gets 50. No nitride, silica or passivated face was among these. A search of twice the effort from another seed, on 25 random pairs of this sort, ended over 0.1 eV lower for 8 of 129 structures and as much higher for 1 (by at most 1.2 eV, or 11% of that one's binding against free atoms). It found 6 forms that the first hadn't, and missed 3. With a denser mesh (and a metal one layer thicker) or a wider sheet, the binding per atom of 12 clusters of four against free atoms moved by at most 0.09 eV (2%). Heaped less flat moved by at most 0.11 eV (10% of its mean size), but for one case whose new search missed the lowest heap, by 2.0 eV.", "doubts": ["Some of these results are doubtful; see the notes after them."], "note": "Its flat form's atoms differ in height by 0.8 Å, so that form isn't a level layer.", "energies_eV": {"heaped less flat, for the whole cluster (positive if flat is lower)": {"r²SCAN+rVV10": 0.07, "PBEsol": 0.01, "rev-vdW-DF2": 0.03}, "binding per atom, against lone adatoms": {"r²SCAN+rVV10": 1.69, "PBEsol": 1.82, "rev-vdW-DF2": 1.52}, "binding of the last atom, against a lone adatom": {"r²SCAN+rVV10": 2.55, "PBEsol": 2.69, "rev-vdW-DF2": 2.32}, "energy per atom over the bulk metal": {"r²SCAN+rVV10": 1.81, "PBEsol": 1.83, "rev-vdW-DF2": 1.58}, "binding per atom, against free atoms": {"r²SCAN+rVV10": 1.93, "PBEsol": 1.98, "rev-vdW-DF2": 1.77}, "binding against two clusters, of 3 and 2 atoms": {"r²SCAN+rVV10": 3.19, "PBEsol": 3.41, "rev-vdW-DF2": 2.88}}, "agreement_on_the_sign": {"heaped less flat, for the whole cluster (positive if flat is lower)": "too close to tell, as a value is within 0.05 eV of zero", "binding per atom, against lone adatoms": "all 3 methods agree"}, "reacted_over_the_lowest_intact_in_r²SCAN+rVV10_eV": -1.26, "structures_in_r²SCAN+rVV10": {"surface_cell_ang": [[12.86, 0.0], [-2.05, 12.69]], "flat": {"shape": "planar", "raised_atoms": 0, "distances_between_neighbours_ang": [2.48, 2.5, 2.5, 2.58, 2.58, 2.78, 2.79], "each_atom's_nearest_in_the_slab_ang": ["F 3.32", "F 3.23", "F 3.47", "O 3.59", "O 3.60"], "heights_over_the_clean_slab's_highest_atom_but_H_ang": [2.7, 2.74, 2.43, 1.93, 1.97], "largest_move_of_a_slab_atom_but_H_ang": 0.1, "atoms'_Hirshfeld_moments_muB": [-0.1, -0.1, 0.1, 0.5, 0.5], "moment_of_the_cell_muB": 1.0, "highest_filled_and_lowest_empty_level_on_the_mesh_from_the_vacuum_eV": [-4.74, -3.66], "binding_within_the_cluster_lifted_off_and_frozen_eV": 9.26, "binding_of_that_frozen_cluster_to_the_slab_eV": 0.4, "distance_to_its_periodic_image_ang": 8.7, "atoms_from_its_middle_ang": ["Al -1.83 -0.20 0.34", "Al 0.03 -1.83 0.39", "Al 0.74 0.84 0.08", "Al -1.29 2.20 -0.43", "Al 2.35 -1.02 -0.38"], "nearest_slab_atoms_ang": ["F -0.02 -3.51 -2.37", "F -3.76 -0.32 -2.36", "F 1.82 2.35 -2.85", "O -2.23 1.22 -3.75", "O 1.49 -1.95 -3.75"]}, "heaped": {"shape": "three-dimensional", "raised_atoms": 1, "distances_between_neighbours_ang": [2.46, 2.49, 2.58, 2.6, 2.61, 2.8, 2.94, 3.27], "each_atom's_nearest_in_the_slab_ang": ["F 3.52", "F 4.70", "F 3.26", "F 3.57", "F 3.69"], "heights_over_the_clean_slab's_highest_atom_but_H_ang": [1.61, 3.95, 2.07, 2.95, 2.15], "largest_move_of_a_slab_atom_but_H_ang": 0.09, "atoms'_Hirshfeld_moments_muB": [0.0, 0.2, 0.0, 0.4, 0.4], "moment_of_the_cell_muB": 1.0, "highest_filled_and_lowest_empty_level_on_the_mesh_from_the_vacuum_eV": [-4.71, -3.76], "binding_within_the_cluster_lifted_off_and_frozen_eV": 9.18, "binding_of_that_frozen_cluster_to_the_slab_eV": 0.4, "distance_to_its_periodic_image_ang": 9.7, "atoms_from_its_middle_ang": ["Al -1.08 -1.29 -0.94", "Al -0.38 0.06 1.41", "Al 1.49 -1.20 -0.47", "Al 1.57 1.23 0.40", "Al -1.60 1.20 -0.40"], "nearest_slab_atoms_ang": ["F 0.91 0.69 -3.06", "O -3.14 -0.43 -3.96"]}, "reacted": {"shape": "three-dimensional", "distances_between_neighbours_ang": [2.43, 2.52, 2.59, 2.61, 2.65, 2.73, 2.83, 3.16], "each_atom's_nearest_in_the_slab_ang": ["Si 2.44", "Si 4.74", "F 3.98", "F 1.66", "O 3.77"], "heights_over_the_clean_slab's_highest_atom_but_H_ang": [0.58, 2.74, 3.07, 1.2, 1.93], "slab_bonds_parted": {"F–Si": 1}, "largest_move_of_a_slab_atom_but_H_ang": 4.27, "atoms'_Hirshfeld_moments_muB": [0.1, 0.1, 0.2, 0.1, 0.5], "moment_of_the_cell_muB": 1.0, "highest_filled_and_lowest_empty_level_on_the_mesh_from_the_vacuum_eV": [-4.79, -3.7], "distance_to_its_periodic_image_ang": 9.7, "atoms_from_its_middle_ang": ["Al -0.30 0.26 -1.32", "Al -1.70 -0.21 0.83", "Al 0.80 0.39 1.17", "Al 1.78 1.77 -0.70", "Al -0.58 -2.21 0.02"], "nearest_slab_atoms_ang": ["F 2.43 3.26 -1.06", "F 3.32 0.92 -1.89", "Si -0.32 -0.32 -3.70", "O 2.29 2.29 -3.81", "Si 3.59 1.45 -3.40", "O 0.61 -1.66 -3.91", "F -0.42 4.02 -1.88"]}}, "lone_adatom": {"binding_against_the_free_atom_eV": {"r²SCAN+rVV10": 0.24, "PBEsol": 0.16, "rev-vdW-DF2": 0.25}, "in_r²SCAN+rVV10": {"each_atom's_nearest_in_the_slab_ang": ["O 3.28"], "heights_over_the_clean_slab's_highest_atom_but_H_ang": [1.33], "largest_move_of_a_slab_atom_but_H_ang": 0.07, "bader_charge_e": 0.09, "atoms'_Hirshfeld_moments_muB": [0.9], "moment_of_the_cell_muB": 1.0, "highest_filled_and_lowest_empty_level_on_the_mesh_from_the_vacuum_eV": [-3.56, -2.72]}}, "free_atom's_unpaired_electrons": {"r²SCAN+rVV10": 1.0, "PBEsol": 1.0, "rev-vdW-DF2": 1.0, "HSE06+D3(BJ)": 1.0}, "bulk_metal_cohesive_energy_eV": {"r²SCAN+rVV10": 3.74, "PBEsol": 3.81, "rev-vdW-DF2": 3.35}, "clean_slab_in_r²SCAN+rVV10": {"band_edges_from_the_vacuum_on_a_2x2_mesh_through_Gamma_eV": [-9.39, -2.32]}, "other_runs": "Those of the lone adatom, the clean slab and the other references are in this pair's record of two atoms, and each smaller cluster's in its own.", "notes_on_the_results": {"doubts": ["With 2, 3, 4 and 5 Al a reacted structure lies lower in r²SCAN+rVV10, so the intact ones that the energies use are only metastable."]}, "run_times": ["relaxations with a learned potential, and not DFT, 5 runs (109 atoms): 1 to 21 s each on one shared H100.", "search for a cluster's structures on the learned potential PET-MAD-S v1.6.0 (109 atoms): 1,029 s on 8 vCPUs (AMD EPYC).", "search for a cluster's structures on the learned potential PET-OMat-S v1.0.0 (109 atoms): 874 s on 8 vCPUs (AMD EPYC).", "r²SCAN+rVV10 points of a first look at a cluster, in the DFT code, 8 runs (109 atoms): 86 to 251 s each on 8 vCPUs (AMD EPYC, AMD EPYC 9755).", "r²SCAN+rVV10 points of a first look at a cluster (first steps chosen on PET-OMat-S v1.0.0, corrected to them), in the DFT code, 9 runs (109 atoms): 130 to 506 s each on 8 vCPUs (AMD EPYC, AMD EPYC 9755, Intel Xeon).", "r²SCAN+rVV10 points of a first look at a cluster (first steps chosen on PET-MAD-S v1.6.0, corrected to them), in the DFT code, 5 runs (109 atoms): 148 to 622 s each on 8 vCPUs (AMD EPYC, AMD EPYC 9755, Intel Xeon).", "r²SCAN+rVV10 points that relax a cluster, in the DFT code, 6 runs (109 atoms): 106 to 488 s each on 8 vCPUs (AMD EPYC, AMD EPYC 9755, Intel Xeon).", "r²SCAN+rVV10 points that relax a cluster (first steps chosen on PET-MAD-S v1.6.0, corrected to them), in the DFT code, 2 runs (109 atoms): 449 to 1,756 s each on 8 vCPUs (AMD EPYC, Intel Xeon).", "r²SCAN+rVV10 points that relax a cluster (first steps chosen on PET-OMat-S v1.0.0, corrected to them), in the DFT code (109 atoms): 877 s on 8 vCPUs (Intel Xeon).", "r²SCAN+rVV10 points that relax a cluster, with the search for lower states, in the DFT code, 5 runs (109 atoms): 308 to 953 s each on 16 vCPUs (AMD EPYC, Intel Xeon).", "PBEsol points that relax a cluster, with the search for lower states, in the DFT code, 2 runs (109 atoms): 131 to 196 s each on 16 vCPUs (AMD EPYC, Intel Xeon).", "rev-vdW-DF2 points that relax a cluster, with the search for lower states, in the DFT code, 2 runs (109 atoms): 288 to 415 s each on 16 vCPUs (Intel Xeon).", "r²SCAN+rVV10 single points of a cluster lifted off its slab, with the search for lower states, in the DFT code, 2 runs (5 atoms): 172 to 331 s each on 8 vCPUs (AMD EPYC 9755, Intel Xeon)."]}